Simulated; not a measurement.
{"formula": "CsBeI3", "space_group": "C2/m", "property": "effective masses", "method": {"name": "r²SCAN+rVV10 without spin–orbit coupling or phonons, as the bare bands' conductivity masses, averaged over each edge's carriers at 300 K", "program": "The DFT code and BoltzTraP2 26.3.1", "known_error": "In our tests against HSE06 with spin–orbit coupling, r²SCAN's mean masses were 8% off for the electrons of 12 semiconductors and 13% off for the holes of nine, which were mostly too light."}, "notes": ["A carrier's mass is the harmonic mean over directions.", "The distance to the next band is the least at one k-point, among the states within 0.1 eV of the edge.", "Spin–orbit coupling on its heavy atoms can change the masses markedly.", "Coordinates of k are in the reciprocal axes of the conventional cell.", "The remaining notes are on the crystal's structure and ground state.", "The gap of a halide in r²SCAN+rVV10 is typically 25 to 35% too narrow, by our tests.", "With spin–orbit coupling a gap in r²SCAN+rVV10 is usually too narrow, so it needn't be nearer the real one than the gap without."], "caution": "Some of these results are doubtful; see the notes after them.", "values": {"electron_mass_mₑ": 1.2, "electron_masses_by_direction_mₑ": {"along b": 0.77, "at 22° from the normal to the ab plane": 1.2, "at 4° from [10−1]": 2.3}, "electron_density_of_states_mass_mₑ": 2.0, "effective_density_of_conduction_states_at_300_K_per_cm3": 7.3e+19, "conduction_bottom_at": "near k = (0.08, 0.32, 0)", "distance_to_the_next_conduction_band_eV": 0.01, "hole_mass_mₑ": 1.7, "hole_masses_by_direction_mₑ": {"at 4° from [10−1]": 0.8, "along b": 2.4, "at 21° from the normal to the ab plane": 8.3}, "hole_density_of_states_mass_mₑ": 3.3, "effective_density_of_valence_states_at_300_K_per_cm3": 1.5e+20, "valence_top_at": "Γ", "distance_to_the_next_valence_band_eV": 0.08}, "structure": {"cell": {"a": 12.419, "b": 10.343, "c": 6.156, "beta": 92.19}, "sites": [["Cs", "4i", 0.1691, 0, 0.74], ["Be", "4g", 0, 0.3463, 0], ["I", "4i", 0.3952, 0, 0.213], ["I", "8j", 0.114, 0.2189, 0.2344]], "relaxed_in": "r²SCAN+rVV10", "starting_structure": "a guess, made by putting other elements into another crystal's structure, and relaxing or resizing it with learned potentials"}, "ground_state": {"method": "r²SCAN+rVV10", "program": "dft", "energy_above_hull_meV_per_atom": 0, "magnetic_order": "none"}, "notes_on_the_results": {"notes": ["HSE06 puts the conduction bottom at Γ, so the electrons' masses may differ from these."]}, "run_times": {"this_property": ["r²SCAN+rVV10 single point with band energies, 6 runs (10 atoms, 30 k-points): from 11 s (bands at 44 k-points) to 46 s (bands at 320 k-points) on 16 vCPUs, summing to 2.5 min.", "r²SCAN+rVV10 single point with band energies (10 atoms, 30 k-points, bands at 2 k-points): 5 s on 4 vCPUs (AMD EPYC).", "BoltzTraP2, band interpolation and Boltzmann transport (10 atoms, 10 bands, 688 irreducible k-points): 21 s on 4 vCPUs (AMD EPYC).", "Together these used 42 vCPU-minutes."]}}